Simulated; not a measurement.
{"subject": "Diffusion of Si along the Σ11 (113)[1-10] symmetric tilt boundary of Rh (fcc)", "series": ["Solutes and the host's own atoms diffusing along the Σ11 (113)[1-10] symmetric tilt boundary of Rh (fcc), in which the moving element changes", "Diffusion of Si along grain boundaries of Rh (fcc), in which the boundary changes", "Diffusion of Si along the Σ11 (113)[1-10] symmetric tilt boundary of metals, in which the host changes"], "method": "Plane-wave PAW r²SCAN, at a cutoff of 450 eV, with no spin–orbit coupling, zero-point energy, tunnelling or entropy. The periodic cell has 168 sites and one defect, 8.9 Å from its images. Its size is fixed, as are the atoms at its second boundary, 13.9 Å away. The perfect crystal's cell has 108 sites, and meshes that are about as dense. A learned potential proposed the defect's forms and the hops between them, some of several atoms at once, within about 4.5 Å of the boundary. An optimiser of ours then relaxed on r²SCAN's forces the forms that might be lowest, and the forms and saddles of the lowest routes, aiming at 0.03 eV/Å, on 5 k-points and with a Gaussian smearing of 0.25 eV. Those runs had no spin. It passed by those of the host's hops that the potential, corrected by the case's DFT results, put about 0.3 eV or more under their route's top. Hops in which atoms pass from site to site in a ring round the cell were left out. Each relaxed hop was traced from end to end, in steps that move no atom by more than about 1 Å, so a short one may have no points but its ends and its top. No frequencies were calculated. Each energy is a single point on 24 k-points, with a search for lower electronic states, extrapolated from a smearing of 0.15 eV. There the program solves a few k-points and interpolates to the rest, and the search's trials take a coarser mesh. The other methods are such single points on r²SCAN's deciding structures, on 24 k-points, scaled to their own volume of Rh: PBEsol (360 eV, lengths × 0.9943) and RPBE (360 eV, lengths × 1.0142). Lengths, charges and moments are r²SCAN's. A route is a chain of hops that carries Si on without end, at least partly along the named direction, and its migration barrier is its highest point over that defect's lowest form. A guest and its vacancy or extra atom travel together, within about half the cell's width, so routes on which they part are left out. Each activation energy counts from the lowest state in its own cell, so where the boundary binds the mover it can have a higher one than the crystal and still carry more. An activation energy adds the cost of forming that defect from the lowest state of Si in the same cell, with the host's atoms taken from or given to the perfect crystal.", "known_errors": "In random cases without a gap, a second search, twice as hard and on another potential, changed the easiest direction's value by 0.03 eV on average (2% of the mean value), and by over 0.1 eV in 4 of 32, and the other direction's by 0.02 eV on average (1% of the mean value), and by over 0.1 eV in 3 of 32. In tests, mostly of metals' grain boundaries, a new search in a cell of about twice the area changed the easiest direction's value by 0.15 eV on average (8% of the mean value), and by over 0.1 eV in 7 of 12, and the other direction's by 0.13 eV on average (6% of the mean value), and by over 0.1 eV in 3 of 11. One ordered boundary or interface at 0 K isn't a real one, which is more disordered and has many routes.", "lab_check": "This sort missed its lab check, of activation energies in metals. Differences between guests in one metal were off by 0.41 eV, or 148% of their measured size. Differences between metals' self-diffusion were off by 0.50 eV, or 54% of their measured size. Most guests' measurements are of the triple product, which includes segregation, and were compared with the route's top over the guest in the perfect crystal. The median of three of our higher-energy boundaries stood for a polycrystal. Each was taken in its easiest direction, though a real polycrystal needs the harder ones too.", "clean_boundary": {"method": "r²SCAN", "crystal": "fcc", "sigma": 11, "disorientation_deg": 50.48, "energy_J_m2": 0.515, "excess_volume_A": 0.12, "work_of_separation_J_m2": 4.86, "roomiest_hole_radius_A": 2.05, "roomiest_hole_radius_in_the_bulk_A": 1.9, "repeat_in_coincidence_cells": 1, "found_by": "A search of 3,020 trials on interatomic potentials, ranked by the learned PET-MAD, varied the grains' slide, the boundary's number of atoms and its repeat, at the crystal's composition. r²SCAN relaxed the lowest candidates, and this is the lowest of those that ended soundly, or the simplest that ties with it."}, "in_the_perfect_crystal": [{"defect": "Si on a site", "searched": {"PET-MAD": {"starts": 5, "forms": 1}, "r²SCAN": {"forms": 1}}, "forms": [{"form": "A", "Si": {"neighbours_A": {"Rh": [2.66, 2.66, 2.66, 2.66, 2.66, 2.66, 2.66, 2.66, 2.66, 2.66, 2.66, 2.66]}, "next_atom_beyond_those_A": 3.8, "Voronoi_volume_A3": 13.3, "from_the_nearest_Rh_site_A": 0.0, "Bader_charge_e": 0.66}, "over_the_lowest_form_eV": {"r²SCAN": 0.0}}], "lowest_form_over_the_lowest_state_of_Si_here_eV": {"r²SCAN": 0.0, "PBEsol": 0.0, "RPBE": 0.0}}, {"defect": "Si in place of Rh, with one Rh vacancy", "searched": {"PET-MAD": {"starts": 20, "forms": 5, "paths": 9}, "r²SCAN": {"forms": 1, "paths": 2}}, "forms": [{"form": "A", "Si": {"neighbours_A": {"Rh": [2.6, 2.6, 2.6, 2.6, 2.66, 2.66, 2.68, 2.68, 2.68, 2.68, 2.69]}, "next_atom_beyond_those_A": 3.75, "Voronoi_volume_A3": 14.1, "from_the_nearest_Rh_site_A": 0.04, "Bader_charge_e": 0.65}, "emptiest_Rh_site_before_it_was_emptied": {"neighbours_A": {"Rh": [2.69, 2.69, 2.69, 2.69, 2.69, 2.69, 2.69, 2.69, 2.69, 2.69, 2.69, 2.69]}, "next_atom_beyond_those_A": 3.8, "Voronoi_volume_A3": 13.7}, "nearest_atom_to_that_site_now_A": 2.61, "Si_to_that_A": 2.65, "over_the_lowest_form_eV": {"r²SCAN": 0.0}}], "lowest_form_over_the_lowest_state_of_Si_here_eV": {"r²SCAN": 1.71, "PBEsol": 1.93, "RPBE": 1.59}, "main_hops": [{"hop": 1, "between_forms": ["A", "A"], "atoms_that_move_A": [["Si", 2.61]], "Si_at_the_top": {"neighbours_A": {"Rh": [2.32, 2.32, 2.32, 2.32]}, "next_atom_beyond_those_A": 2.96, "Voronoi_volume_A3": 16.3, "Bader_charge_e": 1.23}, "top_over_its_two_ends_eV": {"r²SCAN": [0.42, 0.42]}, "top_over_the_lowest_form_eV": {"r²SCAN": 0.42}}, {"hop": 2, "between_forms": ["A", "A"], "atoms_that_move_A": [["Rh", 2.55]], "Rh_at_the_top": {"neighbours_A": {"Si": [2.28], "Rh": [2.44, 2.51, 2.71, 2.71, 2.72]}, "next_atom_beyond_those_A": 3.19, "Voronoi_volume_A3": 17.2, "Bader_charge_e": -0.29}, "top_over_its_two_ends_eV": {"r²SCAN": [1.15, 1.15]}, "top_over_the_lowest_form_eV": {"r²SCAN": 1.15}}], "lowest_route_in_any_direction": {"hops_in_a_repeat": 4, "repeat_A": 2.69, "highest_hop": 2, "migration_barrier_eV": {"r²SCAN": 1.15, "PBEsol": 1.31, "RPBE": 1.03}}}, {"defect": "Si as an interstitial, or on a site beside an interstitial Rh atom", "not_calculated": "The learned potential put this defect's forms, and any routes that it found, over 1 eV above another's."}], "at_the_boundary": [{"defect": "Si on a site", "searched": {"PET-MAD": {"starts": 20, "forms": 4}, "r²SCAN": {"forms": 2}}, "forms": [{"form": "A", "Si": {"height_A": 1.32, "neighbours_A": {"Rh": [2.42, 2.58, 2.58, 2.58, 2.6, 2.6, 2.66, 2.67, 2.75, 2.75, 2.8]}, "next_atom_beyond_those_A": 3.7, "Voronoi_volume_A3": 13.4, "from_the_nearest_Rh_site_A": 0.06, "Bader_charge_e": 0.76}, "over_the_lowest_form_eV": {"r²SCAN": 0.0}}], "lowest_form_over_the_lowest_state_of_Si_here_eV": {"r²SCAN": 0.0, "PBEsol": 0.0, "RPBE": 0.0}}, {"defect": "Si in place of Rh, with one Rh vacancy", "searched": {"PET-MAD": {"starts": 103, "forms": 76, "paths": 208}, "r²SCAN": {"forms": 9, "paths": 8, "further_tops_looked_at": 2}}, "forms": [{"form": "A", "Si": {"height_A": 1.34, "neighbours_A": {"Rh": [2.41, 2.52, 2.54, 2.57, 2.57, 2.59, 2.67, 2.74, 2.77, 2.78]}, "next_atom_beyond_those_A": 3.66, "Voronoi_volume_A3": 14.3, "from_the_nearest_Rh_site_A": 0.07, "Bader_charge_e": 0.78}, "emptiest_Rh_site_before_it_was_emptied": {"height_A": 1.27, "neighbours_A": {"Rh": [2.53, 2.65, 2.65, 2.65, 2.65, 2.66, 2.69, 2.69, 2.74, 2.74, 2.74]}, "next_atom_beyond_those_A": 3.69, "Voronoi_volume_A3": 14.1}, "nearest_atom_to_that_site_now_A": 2.4, "Si_to_that_A": 2.69, "over_the_lowest_form_eV": {"r²SCAN": 0.0}}, {"form": "B", "Si": {"height_A": 1.31, "neighbours_A": {"Rh": [2.41, 2.54, 2.58, 2.58, 2.6, 2.61, 2.61, 2.68, 2.74, 2.78, 2.8]}, "next_atom_beyond_those_A": 3.7, "Voronoi_volume_A3": 13.2, "from_the_nearest_Rh_site_A": 0.05, "Bader_charge_e": 0.78}, "emptiest_Rh_site_before_it_was_emptied": {"height_A": 1.27, "neighbours_A": {"Rh": [2.53, 2.65, 2.65, 2.65, 2.65, 2.66, 2.69, 2.69, 2.74, 2.74, 2.74]}, "next_atom_beyond_those_A": 3.69, "Voronoi_volume_A3": 14.1}, "nearest_atom_to_that_site_now_A": 2.34, "Si_to_that_A": 3.72, "over_the_lowest_form_eV": {"r²SCAN": 0.07}}, {"form": "C", "Si": {"height_A": 0.91, "neighbours_A": {"Rh": [2.33, 2.4, 2.43, 2.43, 2.51, 2.74, 2.74]}, "next_atom_beyond_those_A": 3.23, "Voronoi_volume_A3": 15.8, "from_the_nearest_Rh_site_A": 1.4, "Bader_charge_e": 1.0}, "emptiest_Rh_site_before_it_was_emptied": {"height_A": 1.27, "neighbours_A": {"Rh": [2.53, 2.65, 2.65, 2.65, 2.65, 2.66, 2.69, 2.69, 2.74, 2.74, 2.74]}, "next_atom_beyond_those_A": 3.69, "Voronoi_volume_A3": 14.1}, "nearest_atom_to_that_site_now_A": 1.41, "Si_to_that_A": 1.41, "over_the_lowest_form_eV": {"r²SCAN": 0.13}}, {"form": "D", "Si": {"height_A": 1.18, "neighbours_A": {"Rh": [2.6, 2.61, 2.62, 2.63, 2.65, 2.65, 2.67, 2.67, 2.67, 2.68]}, "next_atom_beyond_those_A": 3.64, "Voronoi_volume_A3": 15.3, "from_the_nearest_Rh_site_A": 0.08, "Bader_charge_e": 0.64}, "emptiest_Rh_site_before_it_was_emptied": {"height_A": 1.27, "neighbours_A": {"Rh": [2.53, 2.65, 2.65, 2.65, 2.65, 2.66, 2.69, 2.69, 2.74, 2.74, 2.74]}, "next_atom_beyond_those_A": 3.69, "Voronoi_volume_A3": 14.1}, "nearest_atom_to_that_site_now_A": 2.45, "Si_to_that_A": 2.45, "over_the_lowest_form_eV": {"r²SCAN": 0.33}}, {"form": "E", "Si": {"height_A": 1.35, "neighbours_A": {"Rh": [2.39, 2.55, 2.55, 2.56, 2.58, 2.58, 2.64, 2.65, 2.77, 2.77]}, "next_atom_beyond_those_A": 3.67, "Voronoi_volume_A3": 14.0, "from_the_nearest_Rh_site_A": 0.09, "Bader_charge_e": 0.78}, "emptiest_Rh_site_before_it_was_emptied": {"height_A": 0.0, "neighbours_A": {"Rh": [2.69, 2.69, 2.72, 2.72, 2.72, 2.72, 2.74, 2.74, 2.74, 2.74, 2.74, 2.74]}, "next_atom_beyond_those_A": 3.84, "Voronoi_volume_A3": 14.5}, "nearest_atom_to_that_site_now_A": 2.57, "Si_to_that_A": 2.8, "over_the_lowest_form_eV": {"r²SCAN": 0.4}}, {"form": "F", "Si": {"height_A": 0.01, "neighbours_A": {"Rh": [2.57, 2.61, 2.64, 2.64, 2.67, 2.68, 2.69, 2.7, 2.7, 2.71, 2.81]}, "next_atom_beyond_those_A": 3.8, "Voronoi_volume_A3": 14.4, "from_the_nearest_Rh_site_A": 0.04, "Bader_charge_e": 0.59}, "emptiest_Rh_site_before_it_was_emptied": {"height_A": 1.27, "neighbours_A": {"Rh": [2.53, 2.65, 2.65, 2.65, 2.65, 2.66, 2.69, 2.69, 2.74, 2.74, 2.74]}, "next_atom_beyond_those_A": 3.69, "Voronoi_volume_A3": 14.1}, "nearest_atom_to_that_site_now_A": 2.3, "Si_to_that_A": 2.73, "over_the_lowest_form_eV": {"r²SCAN": 0.44}}, {"form": "G", "Si": {"height_A": 0.03, "neighbours_A": {"Rh": [2.5, 2.61, 2.62, 2.66, 2.66, 2.7, 2.7, 2.72, 2.72, 2.73, 2.73]}, "next_atom_beyond_those_A": 3.8, "Voronoi_volume_A3": 14.2, "from_the_nearest_Rh_site_A": 0.03, "Bader_charge_e": 0.61}, "emptiest_Rh_site_before_it_was_emptied": {"height_A": 1.27, "neighbours_A": {"Rh": [2.53, 2.65, 2.65, 2.65, 2.65, 2.66, 2.69, 2.69, 2.74, 2.74, 2.74]}, "next_atom_beyond_those_A": 3.69, "Voronoi_volume_A3": 14.1}, "nearest_atom_to_that_site_now_A": 2.19, "Si_to_that_A": 2.73, "over_the_lowest_form_eV": {"r²SCAN": 0.51}}, {"form": "H", "Si": {"height_A": 0.03, "neighbours_A": {"Rh": [2.58, 2.59, 2.65, 2.67, 2.69, 2.69, 2.7, 2.71, 2.74, 2.75, 2.78]}, "next_atom_beyond_those_A": 3.76, "Voronoi_volume_A3": 14.7, "from_the_nearest_Rh_site_A": 0.05, "Bader_charge_e": 0.57}, "emptiest_Rh_site_before_it_was_emptied": {"height_A": 2.33, "neighbours_A": {"Rh": [2.65, 2.65, 2.66, 2.69, 2.69, 2.7, 2.7, 2.7, 2.71, 2.71, 2.72, 2.72]}, "next_atom_beyond_those_A": 3.78, "Voronoi_volume_A3": 13.8}, "nearest_atom_to_that_site_now_A": 2.52, "Si_to_that_A": 2.68, "over_the_lowest_form_eV": {"r²SCAN": 0.74}}], "lowest_form_over_the_lowest_state_of_Si_here_eV": {"r²SCAN": 1.39, "PBEsol": 1.59, "RPBE": 1.29}, "main_hops": [{"hop": 1, "between_forms": ["A", "C"], "atoms_that_move_A": [["Si", 1.42]], "Si_at_the_top": {"height_A": 1.1, "neighbours_A": {"Rh": [2.37, 2.37, 2.37, 2.42]}, "next_atom_beyond_those_A": 2.77, "Voronoi_volume_A3": 15.7, "Bader_charge_e": 0.99}, "top_over_its_two_ends_eV": {"r²SCAN": [0.23, 0.1]}, "top_over_the_lowest_form_eV": {"r²SCAN": 0.23}}, {"hop": 2, "between_forms": ["E", "G"], "atoms_that_move_A": [["Si", 2.79]], "Si_at_the_top": {"height_A": 0.75, "neighbours_A": {"Rh": [2.22, 2.28, 2.4, 2.53, 2.83]}, "next_atom_beyond_those_A": 3.18, "Voronoi_volume_A3": 17.0, "Bader_charge_e": 1.25}, "top_over_its_two_ends_eV": {"r²SCAN": [0.6, 0.49]}, "top_over_the_lowest_form_eV": {"r²SCAN": 1.01}}, {"hop": 3, "between_forms": ["D", "B"], "atoms_that_move_A": [["Rh", 2.6]], "Rh_at_the_top": {"height_A": 1.06, "neighbours_A": {"Rh": [2.46, 2.5, 2.55, 2.56, 2.66, 2.85, 2.89], "Si": [2.72]}, "next_atom_beyond_those_A": 3.17, "Voronoi_volume_A3": 16.3, "Bader_charge_e": 0.02}, "top_over_its_two_ends_eV": {"r²SCAN": [0.86, 1.12]}, "top_over_the_lowest_form_eV": {"r²SCAN": 1.19}}, {"hop": 4, "between_forms": ["G", "H"], "atoms_that_move_A": [["Rh", 2.45]], "Rh_at_the_top": {"height_A": 1.32, "neighbours_A": {"Si": [2.28], "Rh": [2.46, 2.49, 2.67, 2.67, 2.8]}, "next_atom_beyond_those_A": 3.11, "Voronoi_volume_A3": 17.2, "Bader_charge_e": -0.3}, "top_over_its_two_ends_eV": {"r²SCAN": [0.79, 0.56]}, "top_over_the_lowest_form_eV": {"r²SCAN": 1.3}}, {"hop": 5, "between_forms": ["one that isn't listed", "D"], "atoms_that_move_A": [["Rh", 2.54]], "Rh_at_the_top": {"height_A": 0.28, "neighbours_A": {"Si": [2.25], "Rh": [2.48, 2.53, 2.62, 2.66]}, "next_atom_beyond_those_A": 2.93, "Voronoi_volume_A3": 17.7, "Bader_charge_e": -0.35}, "top_over_the_lowest_form_eV": {"r²SCAN": 1.31}}, {"hop": 6, "between_forms": ["F", "H"], "atoms_that_move_A": [["Rh", 2.52]], "Rh_at_the_top": {"height_A": 1.46, "neighbours_A": {"Si": [2.29], "Rh": [2.48, 2.55, 2.72, 2.75, 2.75, 2.8]}, "next_atom_beyond_those_A": 3.17, "Voronoi_volume_A3": 16.9, "Bader_charge_e": -0.31}, "top_over_its_two_ends_eV": {"r²SCAN": [0.92, 0.61]}, "top_over_the_lowest_form_eV": {"r²SCAN": 1.35}}], "lowest_route_along_[1-10]": {"hops_in_a_repeat": 6, "repeat_A": {"[1-10]": 2.69, "[33-2]": 0.0}, "highest_hop": 3, "migration_barrier_eV": {"r²SCAN": 1.19, "PBEsol": 1.24, "RPBE": 1.11}}, "lowest_route_along_[33-2]": {"hops_in_a_repeat": 6, "repeat_A": {"[1-10]": 1.34, "[33-2]": 4.46}, "highest_hop": 6, "migration_barrier_eV": {"r²SCAN": 1.35, "PBEsol": 1.52, "RPBE": 1.22}}}, {"defect": "Si as an interstitial, or on a site beside an interstitial Rh atom", "searched": {"PET-MAD": {"starts": 118, "forms": 20, "paths": 137}, "r²SCAN": {"forms": 3, "paths": 5, "further_tops_looked_at": 2}}, "forms": [{"form": "A", "Si": {"height_A": 0.0, "neighbours_A": {"Rh": [2.22, 2.22, 2.26, 2.26, 2.26, 2.26, 2.57, 2.57]}, "next_atom_beyond_those_A": 3.0, "Voronoi_volume_A3": 10.2, "from_the_nearest_Rh_site_A": 1.97, "Bader_charge_e": 1.75}, "over_the_lowest_form_eV": {"r²SCAN": 0.0}}, {"form": "B", "Si": {"height_A": 0.0, "neighbours_A": {"Rh": [2.15, 2.26, 2.26, 2.36, 2.61, 2.62, 2.67, 2.67]}, "next_atom_beyond_those_A": 3.2, "Voronoi_volume_A3": 12.4, "from_the_nearest_Rh_site_A": 0.73, "Bader_charge_e": 1.51}, "Rh_atom_farthest_off_a_site": {"height_A": 0.0, "neighbours_A": {"Si": [2.15], "Rh": [2.33, 2.4, 2.4, 2.56, 2.56, 2.6, 2.6]}, "next_atom_beyond_those_A": 3.28, "Voronoi_volume_A3": 12.1, "from_the_nearest_Rh_site_A": 1.43}, "Si_to_that_A": 2.15, "host_atoms_well_off_their_sites": 1, "over_the_lowest_form_eV": {"r²SCAN": 1.99}}], "lowest_form_over_the_lowest_state_of_Si_here_eV": {"r²SCAN": 0.98, "PBEsol": 1.23, "RPBE": 0.84}, "main_hops": [{"hop": 1, "between_forms": ["one that isn't listed", "B"], "atoms_that_move_A": [["Si", 1.91], ["Rh", 1.47], ["Rh", 1.11]], "Si_at_the_top": {"height_A": 0.92, "neighbours_A": {"Rh": [2.12, 2.14, 2.25, 2.3, 2.47, 2.55, 2.7, 2.77]}, "next_atom_beyond_those_A": 3.07, "Voronoi_volume_A3": 11.4, "Bader_charge_e": 1.74}, "top_over_the_lowest_form_eV": {"r²SCAN": 2.38}}, {"hop": 2, "between_forms": ["one that isn't listed", "B"], "atoms_that_move_A": [["Si", 1.63], ["Rh", 1.24], ["Rh", 1.05]], "Si_at_the_top": {"height_A": 0.92, "neighbours_A": {"Rh": [2.12, 2.14, 2.26, 2.31, 2.47, 2.54]}, "next_atom_beyond_those_A": 2.68, "Voronoi_volume_A3": 11.4, "Bader_charge_e": 1.74}, "top_over_the_lowest_form_eV": {"r²SCAN": 2.38}}, {"hop": 3, "between_forms": ["B", "B"], "atoms_that_move_A": [["Si", 1.8], ["Rh", 1.39], ["Rh", 1.39]], "Si_at_the_top": {"height_A": 0.01, "neighbours_A": {"Rh": [2.13, 2.13, 2.21, 2.21, 2.48, 2.48]}, "next_atom_beyond_those_A": 3.33, "Voronoi_volume_A3": 12.1, "Bader_charge_e": 1.89}, "top_over_its_two_ends_eV": {"r²SCAN": [0.46, 0.46]}, "top_over_the_lowest_form_eV": {"r²SCAN": 2.45}}, {"hop": 4, "between_forms": ["B", "A"], "atoms_that_move_A": [["Si", 2.22], ["Rh", 1.49]], "Si_at_the_top": {"height_A": 0.01, "neighbours_A": {"Rh": [2.14, 2.15]}, "next_atom_beyond_those_A": 2.42, "Voronoi_volume_A3": 12.7, "Bader_charge_e": 1.5}, "top_over_its_two_ends_eV": {"r²SCAN": [0.56, 2.55]}, "top_over_the_lowest_form_eV": {"r²SCAN": 2.55}}], "lowest_route_along_[1-10]": {"hops_in_a_repeat": 3, "repeat_A": {"[1-10]": 2.69, "[33-2]": 0.0}, "highest_hop": 3, "migration_barrier_eV": {"r²SCAN": 2.45, "PBEsol": 2.59, "RPBE": 2.25}}, "lowest_route_along_[33-2]": {"hops_in_a_repeat": 3, "repeat_A": {"[1-10]": 1.34, "[33-2]": 4.46}, "highest_hop": 4, "migration_barrier_eV": {"r²SCAN": 2.55, "PBEsol": 2.61, "RPBE": 2.34}}}], "result": {"in the perfect crystal": {"carried_in_r²SCAN_by": "Si in place of Rh, with one Rh vacancy", "activation_energy_eV": {"r²SCAN": 2.86, "PBEsol": 3.24, "RPBE": 2.62}}, "along [1-10]": {"carried_in_r²SCAN_by": "Si in place of Rh, with one Rh vacancy", "activation_energy_eV": {"r²SCAN": 2.59, "PBEsol": 2.83, "RPBE": 2.4}}, "along [33-2]": {"carried_in_r²SCAN_by": "Si in place of Rh, with one Rh vacancy", "activation_energy_eV": {"r²SCAN": 2.75, "PBEsol": 3.11, "RPBE": 2.51}}, "segregation_energy_eV_negative_if_bound": {"r²SCAN": -0.29, "PBEsol": -0.31, "RPBE": -0.29}, "easiest_top_over_the_lowest_state_in_the_perfect_crystal_eV": {"r²SCAN": 2.29, "PBEsol": 2.52, "RPBE": 2.12}, "easiest_direction_less_the_perfect_crystal_eV": {"r²SCAN": -0.27, "PBEsol": -0.41, "RPBE": -0.21}, "agreement": "The methods agree on the sign. In r²SCAN, PBEsol and RPBE the activation energy is lower along the boundary. They span 0.20 eV, or 49% of the largest.", "with_the_segregation_energy_counted": {"about": "That difference plus the segregation energy is the change in the activation energy of the flux of Si, while it's dilute and in equilibrium with the perfect crystal. A strongly bound one soon fills its sites, and then gains less.", "easiest_direction_less_the_perfect_crystal_eV": {"r²SCAN": -0.56, "PBEsol": -0.72, "RPBE": -0.5}, "agreement": "The methods agree on the sign. In r²SCAN, PBEsol and RPBE that flux has a lower activation energy along the boundary. They span 0.22 eV, or 31% of the largest."}, "log10_rates": {"about": "The common logarithm of (kT/h) exp(−E/kT), per second, with that activation energy as E. The prefactor is assumed, and entropies and correlation are left out, so it may be off by a few powers of ten.", "at_100_C": {"easiest direction": {"r²SCAN": -22.1, "PBEsol": -25.3, "RPBE": -19.5, "spread": 5.8}, "perfect crystal": {"r²SCAN": -25.7, "PBEsol": -30.9, "RPBE": -22.5, "spread": 8.4}}, "at_400_C": {"easiest direction": {"r²SCAN": -6.2, "PBEsol": -8.0, "RPBE": -4.8, "spread": 3.2}, "perfect crystal": {"r²SCAN": -8.3, "PBEsol": -11.1, "RPBE": -6.5, "spread": 4.6}}}}, "structures": {"of": "Si in place of Rh, with one Rh vacancy, at the boundary, relaxed in r²SCAN", "cell_A": [[9.4061, 4.4566, 0.0], [0.0, 8.9132, 0.0], [0.0, 0.0, 27.7499]], "boundary_at_z_A": 13.87, "symbols": "Rh Rh Rh Rh Rh Rh Rh Rh Rh Rh Rh Rh Rh Rh Rh Rh Rh Rh Rh Rh Rh Rh Rh Rh Rh Rh Rh Rh Rh Rh Rh Rh Rh Rh Rh Rh Rh Rh Rh Rh Rh Rh Rh Rh Rh Rh Rh Rh Rh Rh Rh Rh Rh Rh Rh Rh Rh Rh Rh Rh Rh Rh Rh Rh Rh Rh Rh Rh Rh Rh Rh Rh Rh Rh Rh Rh Rh Rh Rh Rh Rh Rh Rh Rh Rh Rh Rh Rh Rh Rh Rh Rh Rh Rh Rh Rh Rh Rh Rh Rh Rh Rh Rh Rh Rh Rh Rh Rh Rh Rh Rh Rh Rh Rh Rh Rh Rh Rh Rh Rh Rh Rh Rh Rh Rh Rh Rh Rh Rh Rh Rh Rh Rh Rh Rh Rh Rh Rh Rh Rh Rh Rh Rh Rh Rh Rh Rh Rh Rh Rh Rh Rh Rh Rh Rh Rh Rh Rh Rh Rh Rh Rh Rh Rh Rh Rh Si", "lowest_form_A": [[1.34, 3.24, 0.0], [2.69, 1.21, 1.27], [2.69, 1.21, 26.48], [2.69, 7.7, 0.0], [4.03, 5.67, 1.27], [4.03, 5.67, 26.48], [4.03, 12.15, 0.0], [5.38, 10.12, 1.27], [5.38, 10.12, 26.48], [5.38, 7.7, 0.0], [6.72, 5.67, 1.27], [6.72, 5.67, 26.48], [6.72, 12.15, 0.0], [8.06, 10.12, 1.27], [8.06, 10.12, 26.48], [8.06, 7.7, 0.0], [9.41, 5.67, 1.27], [9.41, 5.67, 26.48], [9.41, 12.15, 0.0], [10.75, 10.12, 1.27], [10.75, 10.12, 26.48], [2.68, 3.65, 2.33], [1.34, 1.63, 3.51], [1.34, 4.05, 4.66], [2.68, 2.02, 5.8], [1.34, -0.0, 6.95], [1.35, 2.43, 8.11], [2.69, 0.42, 9.25], [2.7, 2.85, 10.44], [1.36, 0.86, 11.59], [2.7, 1.26, 13.85], [1.36, 3.28, 14.94], [1.35, 0.83, 16.16], [2.69, 2.84, 17.32], [2.69, 0.41, 18.49], [1.35, 2.44, 19.63], [1.34, 0.01, 20.8], [2.68, 2.03, 21.94], [1.34, 4.05, 23.09], [1.34, 1.63, 24.24], [2.69, 3.65, 25.42], [4.03, 8.1, 2.33], [2.69, 6.08, 3.51], [2.68, 8.51, 4.65], [4.03, 6.48, 5.8], [2.69, 4.45, 6.96], [2.69, 6.88, 8.1], [4.02, 4.87, 9.28], [4.02, 7.3, 10.39], [2.69, 5.19, 11.61], [2.68, 7.72, 12.61], [4.04, 5.68, 13.87], [2.68, 7.71, 15.13], [2.69, 5.26, 16.16], [4.03, 7.29, 17.37], [4.03, 4.87, 18.5], [2.69, 6.89, 19.65], [2.69, 4.46, 20.8], [4.03, 6.48, 21.95], [2.69, 8.51, 23.09], [2.69, 6.08, 24.24], [4.03, 8.11, 25.42], [5.37, 12.56, 2.33], [4.03, 10.54, 3.51], [4.03, 12.96, 4.66], [5.37, 10.94, 5.8], [4.03, 8.91, 6.95], [4.03, 11.34, 8.1], [5.36, 9.32, 9.25], [5.34, 11.75, 10.41], [4.03, 9.76, 11.57], [5.37, 10.15, 13.86], [4.04, 12.18, 15.01], [4.03, 9.74, 16.16], [5.36, 11.76, 17.34], [5.37, 9.32, 18.5], [4.03, 11.35, 19.64], [4.03, 8.92, 20.8], [5.37, 10.94, 21.94], [4.03, 12.97, 23.09], [4.03, 10.54, 24.24], [5.37, 12.56, 25.42], [6.72, 8.11, 2.33], [5.38, 6.08, 3.52], [5.37, 8.51, 4.65], [6.72, 6.48, 5.81], [5.37, 4.46, 6.96], [5.37, 6.88, 8.1], [6.72, 4.86, 9.25], [6.71, 7.28, 10.38], [5.35, 5.24, 11.58], [5.36, 7.71, 12.62], [6.71, 5.66, 13.86], [5.37, 7.71, 15.14], [5.37, 5.27, 16.18], [6.72, 7.29, 17.37], [6.72, 4.86, 18.5], [5.38, 6.89, 19.65], [5.37, 4.46, 20.8], [6.72, 6.48, 21.94], [5.37, 8.51, 23.09], [5.38, 6.08, 24.24], [6.72, 8.11, 25.42], [8.06, 12.56, 2.34], [6.72, 10.54, 3.52], [6.72, 12.96, 4.66], [8.05, 10.94, 5.81], [6.71, 8.91, 6.95], [6.71, 11.34, 8.11], [8.05, 9.31, 9.25], [8.05, 11.75, 10.38], [6.71, 9.73, 11.56], [6.68, 12.16, 12.61], [8.05, 10.12, 13.87], [6.72, 12.16, 15.12], [6.72, 9.73, 16.19], [8.06, 11.75, 17.37], [8.06, 9.32, 18.5], [6.71, 11.35, 19.64], [6.72, 8.92, 20.8], [8.06, 10.94, 21.94], [6.72, 12.97, 23.09], [6.72, 10.54, 24.23], [8.06, 12.56, 25.42], [9.4, 8.11, 2.33], [8.06, 6.08, 3.52], [8.06, 8.51, 4.66], [9.41, 6.48, 5.81], [8.06, 4.45, 6.95], [8.05, 6.88, 8.09], [9.41, 4.85, 9.25], [9.42, 7.29, 10.38], [8.06, 5.26, 11.55], [8.09, 7.69, 12.62], [9.39, 5.68, 13.86], [8.05, 7.71, 15.14], [8.07, 5.27, 16.19], [9.42, 7.29, 17.35], [9.41, 4.87, 18.5], [8.07, 6.89, 19.65], [8.06, 4.46, 20.8], [9.41, 6.49, 21.94], [8.06, 8.51, 23.09], [8.06, 6.09, 24.24], [9.4, 8.11, 25.42], [10.75, 12.56, 2.33], [9.4, 10.54, 3.52], [9.4, 12.96, 4.66], [10.74, 10.94, 5.8], [9.4, 8.91, 6.96], [9.4, 11.34, 8.1], [10.75, 9.32, 9.25], [10.75, 11.73, 10.39], [9.42, 9.7, 11.58], [9.4, 12.17, 12.61], [10.76, 10.14, 13.86], [9.41, 12.17, 15.14], [9.42, 9.72, 16.18], [10.75, 11.74, 17.37], [10.75, 9.32, 18.5], [9.4, 11.35, 19.65], [9.41, 8.92, 20.8], [10.75, 10.94, 21.95], [9.41, 12.97, 23.09], [9.4, 10.54, 24.24], [10.75, 12.56, 25.42], [1.34, 3.24, 12.54]], "top_of_the_easiest_route_A": [[1.34, 3.24, 0.0], [2.69, 1.21, 1.27], [2.69, 1.21, 26.48], [2.69, 7.7, 0.0], [4.03, 5.67, 1.27], [4.03, 5.67, 26.48], [4.03, 12.15, 0.0], [5.38, 10.12, 1.27], [5.38, 10.12, 26.48], [5.38, 7.7, 0.0], [6.72, 5.67, 1.27], [6.72, 5.67, 26.48], [6.72, 12.15, 0.0], [8.06, 10.12, 1.27], [8.06, 10.12, 26.48], [8.06, 7.7, 0.0], [9.41, 5.67, 1.27], [9.41, 5.67, 26.48], [9.41, 12.15, 0.0], [10.75, 10.12, 1.27], [10.75, 10.12, 26.48], [2.69, 3.64, 2.33], [1.35, 1.62, 3.51], [1.35, 4.04, 4.65], [2.7, 2.01, 5.8], [1.36, -0.02, 6.95], [1.36, 2.41, 8.11], [2.7, 0.38, 9.24], [2.69, 2.8, 10.42], [1.36, 0.79, 11.57], [2.68, 1.14, 13.81], [1.34, 0.9, 16.16], [2.65, 2.89, 17.4], [2.67, 0.46, 18.51], [1.32, 2.47, 19.66], [1.33, 0.03, 20.81], [2.67, 2.04, 21.96], [1.33, 4.07, 23.1], [1.34, 1.64, 24.24], [2.68, 3.65, 25.42], [4.03, 8.1, 2.33], [2.69, 6.07, 3.51], [2.7, 8.49, 4.65], [4.04, 6.46, 5.8], [2.7, 4.43, 6.95], [2.71, 6.86, 8.09], [4.05, 4.83, 9.24], [4.04, 7.25, 10.38], [2.69, 5.19, 11.56], [2.7, 7.62, 12.62], [4.04, 5.65, 13.89], [2.65, 7.74, 15.14], [2.64, 5.38, 16.3], [4.01, 7.34, 17.37], [4.03, 4.9, 18.52], [2.67, 6.92, 19.66], [2.67, 4.48, 20.81], [4.02, 6.5, 21.95], [2.68, 8.52, 23.1], [2.68, 6.1, 24.24], [4.03, 8.11, 25.42], [5.38, 12.56, 2.33], [4.04, 10.53, 3.51], [4.04, 12.95, 4.65], [5.38, 10.92, 5.8], [4.04, 8.89, 6.95], [4.05, 11.32, 8.1], [5.39, 9.28, 9.24], [5.39, 11.71, 10.37], [4.05, 9.67, 11.54], [4.05, 12.09, 12.63], [5.38, 10.13, 13.87], [3.1, 12.3, 14.93], [3.99, 9.84, 16.14], [5.33, 11.78, 17.35], [5.35, 9.35, 18.5], [4.01, 11.38, 19.66], [4.02, 8.94, 20.81], [5.36, 10.96, 21.95], [4.02, 12.98, 23.1], [4.03, 10.55, 24.24], [5.37, 12.57, 25.42], [6.72, 8.1, 2.33], [5.38, 6.07, 3.51], [5.38, 8.49, 4.65], [6.74, 6.46, 5.81], [5.39, 4.43, 6.95], [5.4, 6.86, 8.1], [6.74, 4.82, 9.25], [6.75, 7.26, 10.39], [5.39, 5.23, 11.56], [5.4, 7.67, 12.61], [6.72, 5.66, 13.89], [5.35, 7.73, 15.14], [5.34, 5.26, 16.19], [6.7, 7.3, 17.37], [6.71, 4.88, 18.5], [5.36, 6.92, 19.66], [5.36, 4.48, 20.8], [6.71, 6.51, 21.94], [5.36, 8.52, 23.1], [5.37, 6.1, 24.24], [6.71, 8.11, 25.42], [8.06, 12.56, 2.33], [6.72, 10.53, 3.51], [6.73, 12.95, 4.65], [8.07, 10.92, 5.8], [6.73, 8.89, 6.94], [6.74, 11.31, 8.09], [8.08, 9.29, 9.24], [8.09, 11.72, 10.38], [6.75, 9.7, 11.56], [6.74, 12.12, 12.62], [8.07, 10.1, 13.89], [6.68, 12.18, 15.14], [6.68, 9.76, 16.19], [8.04, 11.77, 17.36], [8.03, 9.34, 18.51], [6.7, 11.38, 19.65], [6.7, 8.94, 20.8], [8.04, 10.96, 21.94], [6.71, 12.98, 23.1], [6.71, 10.55, 24.24], [8.06, 12.57, 25.42], [9.41, 8.1, 2.33], [8.07, 6.07, 3.51], [8.07, 8.49, 4.65], [9.42, 6.46, 5.8], [8.08, 4.43, 6.94], [8.08, 6.86, 8.1], [9.43, 4.84, 9.24], [9.45, 7.27, 10.41], [8.09, 5.24, 11.57], [8.12, 7.68, 12.63], [9.42, 5.76, 13.87], [8.06, 7.73, 15.16], [8.07, 5.3, 16.19], [9.41, 7.33, 17.36], [9.39, 4.91, 18.51], [8.05, 6.92, 19.66], [8.05, 4.48, 20.81], [9.39, 6.5, 21.95], [8.05, 8.53, 23.1], [8.06, 6.1, 24.24], [9.4, 8.11, 25.42], [10.75, 12.56, 2.33], [9.41, 10.53, 3.51], [9.41, 12.95, 4.65], [10.76, 10.92, 5.8], [9.42, 8.89, 6.95], [9.42, 11.32, 8.09], [10.77, 9.3, 9.25], [10.77, 11.71, 10.38], [9.44, 9.67, 11.58], [9.44, 12.11, 12.64], [10.78, 9.87, 13.9], [9.4, 12.19, 15.13], [9.4, 9.74, 16.2], [10.72, 11.82, 17.38], [10.71, 9.37, 18.52], [9.38, 11.38, 19.66], [9.39, 8.94, 20.8], [10.74, 10.96, 21.95], [9.4, 12.98, 23.1], [9.4, 10.55, 24.24], [10.74, 12.57, 25.42], [1.4, 3.17, 12.83]]}, "run_times": ["search for forms and paths on the learned potential PET-MAD, 16 runs (107 to 169 atoms): 1 to 1,384 s each on 8 vCPUs (AMD EPYC, Intel Xeon).", "search for forms and paths on the learned potential PET-MAD, 2 runs (167 to 169 atoms): 1,104 to 2,055 s each on 16 vCPUs (AMD EPYC).", "r²SCAN relaxations of forms, paths and saddles in the DFT code, 30 runs (167 to 169 atoms): 162 to 1,846 s each on 16 vCPUs (AMD EPYC, Intel Xeon).", "r²SCAN single point, with a search for lower electronic states, in the DFT code, 11 runs (107 to 169 atoms): 34 to 88 s each on one H100.", "PBEsol stresses of the perfect crystal, for its lattice, in the DFT code (1 atoms): 6 s on 16 vCPUs (AMD EPYC).", "PBEsol single point, with a search for lower electronic states, in the DFT code, 9 runs (167 to 169 atoms): 29 to 56 s each on one H100.", "RPBE stresses of the perfect crystal, for its lattice, in the DFT code (1 atoms): 5 s on 16 vCPUs (AMD EPYC).", "RPBE single point, with a search for lower electronic states, in the DFT code, 8 runs (167 to 169 atoms): 32 to 39 s each on one H100.", "r²SCAN single point, with a search for lower electronic states, in the DFT code, 14 runs (167 atoms): 1,318 to 5,830 s each on 16 vCPUs (AMD EPYC, Intel Xeon).", "r²SCAN single point, with a search for lower electronic states, in the DFT code, 2 runs (108 to 168 atoms): 39 to 84 s each on one H200.", "RPBE single point, with a search for lower electronic states, in the DFT code (168 atoms): 39 s on one H200.", "r²SCAN relaxations of forms, paths and saddles in the DFT code, 4 runs (107 to 108 atoms): 261 to 552 s each on 8 vCPUs (AMD EPYC, Intel Xeon).", "PBEsol single point, with a search for lower electronic states, in the DFT code, 4 runs (107 to 108 atoms): 139 to 1,572 s each on 8 vCPUs (AMD EPYC, AMD EPYC 9755, Intel Xeon).", "RPBE single point, with a search for lower electronic states, in the DFT code, 4 runs (107 to 108 atoms): 259 to 553 s each on 8 vCPUs (AMD EPYC, Intel Xeon)."]}